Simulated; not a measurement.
{"formula": "Hf3Au4Ge2", "space_group": "P-62m", "property": "plasma frequency and Fermi velocity", "method": {"name": "r²SCAN", "program": "The DFT code and BoltzTraP2 26.3.1", "known_error": "In our tests on 28 metals, its plasma frequencies missed the measured ones by 13% in the median and were mostly too high, most of all in the magnets Fe and FeSn, at 1.7 and 2.6 times the measured."}, "notes": ["BoltzTraP2 interpolated the bands from 273 irreducible k-points. The sums over the Fermi surface are at 300 K, without spin–orbit coupling. The plasma frequency is Drude's, unscreened. All electrons are taken to have one mean free path λ, which isn't calculated. Correlations that make electrons heavier are left out."], "structure": {"cell": {"a": 7.029, "c": 3.836}, "sites": [["Hf", "3f", 0.4016, 0, 0], ["Au", "1a", 0, 0, 0], ["Au", "3g", 0.719, 0, 0.5], ["Ge", "2d", "1/3", "2/3", 0.5]], "relaxed_in": "r²SCAN", "starting_structure": "a guess, made by putting other elements into another crystal's structure, and relaxing or resizing it with learned potentials"}, "values": {"plasma_frequency_eV": 2.49, "rms_fermi_velocity_1e5_m_per_s": 4.27, "resistivity_times_mean_free_path_1e-16_ohm_m2": 38.6, "lowest_plasma_frequency_eV": 2.27, "highest_plasma_frequency_eV": 2.87, "resistivity_times_mean_free_path_along_best_axis_1e-16_ohm_m2": 28.0, "resistivity_times_mean_free_path_along_worst_axis_1e-16_ohm_m2": 47.5}, "ground_state": {"method": "r²SCAN", "program": "dft", "energy_above_hull_meV_per_atom": 72, "magnetic_order": "none"}, "notes_on_the_results": {"notes": ["The plasma frequency is 2.27 eV in the ab plane and 2.87 along c, with a root mean square of 2.49. On their own k-mesh, these sums have 0.24 states per eV and atom at the Fermi level.", "The resistivity times λ is 47.5 × 10⁻¹⁶ Ω m² in the ab plane and 28.0 along c, with a harmonic mean of 38.6."]}, "run_times": {"this_property": ["r²SCAN single point with band energies, 2 runs (9 atoms, 360 k-points): 39 s (bands at 56 k-points) and 57 s (bands at 126 k-points) on 4 vCPUs (Intel Xeon).", "r²SCAN single point with band energies, 3 runs (9 atoms, 360 k-points): from 18 s (bands at 320 k-points) to 32 s (bands at 273 k-points) on 16 vCPUs, summing to 77 s.", "BoltzTraP2, band interpolation and Boltzmann transport, 3 runs (9 atoms, 6 bands): from 4 s (56 irreducible k-points) to 5 s (273 irreducible k-points) on 4 vCPUs (AMD EPYC), summing to 14 s.", "Together these used 28 vCPU-minutes."]}}